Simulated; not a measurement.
{"formula": "La6Pt13Al4", "space_group": "Im-3m", "property": "plasma frequency and Fermi velocity", "method": {"name": "r²SCAN", "program": "The DFT code and BoltzTraP2 26.3.1", "known_error": "In our tests on 28 metals, its plasma frequencies missed the measured ones by 13% in the median and were mostly too high, most of all in the magnets Fe and FeSn, at 1.7 and 2.6 times the measured."}, "notes": ["BoltzTraP2 interpolated the bands from 145 irreducible k-points. The sums over the Fermi surface are at 300 K, without spin–orbit coupling. The plasma frequency is Drude's, unscreened. All electrons are taken to have one mean free path λ, which isn't calculated. Correlations that make electrons heavier are left out."], "structure": {"cell": {"a": 9.737}, "sites": [["La", "12e", 0.3016, 0, 0], ["Pt", "2a", 0, 0, 0], ["Pt", "24h", 0, 0.3179, 0.3179], ["Al", "8c", 0.25, 0.25, 0.25]], "relaxed_in": "r²SCAN", "starting_structure": "a guess, made by putting other elements into another crystal's structure, and relaxing or resizing it with learned potentials"}, "values": {"plasma_frequency_eV": 2.06, "rms_fermi_velocity_1e5_m_per_s": 2.95, "resistivity_times_mean_free_path_1e-16_ohm_m2": 37.3}, "ground_state": {"method": "r²SCAN", "program": "dft", "energy_above_hull_meV_per_atom": 1, "magnetic_order": "none"}, "notes_on_the_results": {"notes": ["On their own k-mesh, these sums have 0.38 states per eV and atom at the Fermi level.", "The remaining notes are on the crystal's structure and ground state.", "Spin–orbit coupling takes the ground state's density of states at the Fermi level from 0.36 to 0.27 per eV per atom."]}, "run_times": {"this_property": ["r²SCAN single point with band energies, 7 runs (23 atoms, 5×5×5 k-mesh): from 11 s (bands at 29 k-points) to 1.9 min (bands at 320 k-points) on 16 vCPUs, summing to 5.8 min.", "BoltzTraP2, band interpolation and Boltzmann transport, 4 runs (23 atoms, 12 bands): from 3 s (16 irreducible k-points) to 4 s (145 irreducible k-points) on 4 vCPUs (Intel Xeon), summing to 13 s.", "Together these used 94 vCPU-minutes."]}}